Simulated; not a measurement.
{"material": "F-43m CdS(110) on Pnma YScO₃(001)", "family": "junctions of semiconductors and insulators", "design": {"substrate": "YScO3", "film": "CdS F-43m", "fit": 1}, "method": "One abrupt interface between two stoichiometric slabs in vacuum, at 0 K, with the film strained to the substrate. Indices are on the axes of each space group's standard setting. Each crystal was relaxed beforehand in r²SCAN+rVV10 in VASP. The learned potential PET-MAD ranked its faces and endings, and with D3 chose the arrangement, and but for magnetic metals and some other magnets set the film's thinning and inner displacements and each slab's far face, which DFT holds as they are. r²SCAN+rVV10 in our DFT code (PAW, 480 eV, dipole correction) relaxed up to 6 Å on each side of the interface, and the same atoms of each slab alone, for up to three pairs of endings. The values are those of the pair with the highest work of separation less the cost of its two cuts, which is the potential's less what the bare slabs gain in DFT. Band edges are those of the unstrained bulk crystals in HSE06, plus any spin–orbit shift from r²SCAN in VASP, lined up by the atoms' potentials in each slab's middle, and followed to the interface along any field there.", "check_against_measurements": {"summary": "The valence offsets were compared with published measurements on 103 pairs, whatever face was measured, and the conduction offsets on 40, many of them derived from measured gaps. They were 0.91 and 0.93 eV off (root mean square). Half of the valence offsets were within 0.38 eV, but 19 missed by over 1 eV, and the worst by 3.9 eV. Sorted afterwards, those with a face that is said to be made neutral by a partly filled plane, or with a warning of a field, did no better than predicting no change, and those with a gap of over 6 eV were about 1.2 eV off. The work and the dipole are unchecked. About a fifth of the library was added after this comparison: most of its magnets, ordered alloys and semimetals, every crystal of over 24 atoms, and those with Pr, Nd or a noble gas.", "properties": {"valence offset": {"bar": "missed, with a mean error in a change of 0.92 eV, against a bar of 0.35 and 1.76 for predicting no change", "least_change_taken_as_resolved": "0.95 eV"}, "conduction offset": {"bar": "missed, with a mean error in a change of 0.70 eV, against a bar of 0.35 and 1.42 for predicting no change", "least_change_taken_as_resolved": "0.95 eV"}}}, "known_limit": "Our DFT code often warns that a k-mesh, which is shifted off Γ, lacks the crystal's symmetry. For 107 bulk crystals with that warning, the HSE06 gaps were within 0.1 eV of VASP's. Its effect on the slabs is untested.", "warnings": ["Nothing tests how far the two crystals would react in time, or whether this interface could be grown. Other faces, endings or oxygen contents can give very different values."], "substrate": {"formula": "YScO3", "space_group": "Pnma", "lattice_lengths_A": [5.715, 7.888, 5.417], "face": "(001)", "cells_in_the_ending": 1, "outer_planes_before_relaxing": "O₂, O at 0.3 Å, Y₂Sc₂ at 1.0 Å, O at 1.7 Å", "on_the_relaxed_bare_face": "each element's outermost atom lies at a depth of 0.0 Å for O, 0.7 Å for Y and 0.8 Å for Sc", "hse06_gap_eV": 6.3, "r2scan_rvv10_gap_without_spin_orbit_coupling_eV": 5.03, "spin_orbit_coupling_included": true, "bare_ionisation_energy_eV": 6.72, "bare_electron_affinity_eV": 0.42}, "film": {"formula": "CdS", "space_group": "F-43m", "lattice_lengths_A": [5.862, 5.862, 5.862], "face": "(110)", "cells_in_the_ending": 1, "outer_planes_before_relaxing": "CdS, CdS at 2.1 Å", "on_the_relaxed_bare_face": "each element's outermost atom lies at a depth of 0.0 Å for S and 0.7 Å for Cd", "note": "The lattice lengths are the unstrained crystal's, and the bare levels the strained film's.", "hse06_gap_eV": 2.11, "r2scan_rvv10_gap_without_spin_orbit_coupling_eV": 1.5, "spin_orbit_coupling_included": true, "bare_ionisation_energy_eV": 6.67, "bare_electron_affinity_eV": 4.56}, "fit": "2 cells of CdS(110) on 1 of YScO₃(001), with [001] along [100], in 45.1 Å² and 114 atoms; the film is strained by −2.5% and −4.9% in the plane and +3.8% along its normal", "values": {"valence_offset_eV": 0.64, "conduction_offset_eV": -3.55, "work_of_separation_J_per_m2": 1.3, "shortest_distance_across_A": 2.26, "interface_dipole_eV": 0.58, "alignment": "straddling (type I), with the lower conduction edge in CdS and the higher valence edge in CdS"}, "standard_errors": {}, "definitions": {"valence_offset_eV": "The film's valence edge less the substrate's.", "conduction_offset_eV": "The film's conduction edge less the substrate's.", "work_of_separation_J_per_m2": "The energy to part the interface into two relaxed slabs, with the film still strained.", "shortest_distance_across_A": "The shortest distance between an atom of the substrate and one of the film.", "interface_dipole_eV": "How far joining raises the film's levels against the substrate's, from where a common vacuum level puts them."}, "search": ["the learned potential PET-MAD, with D3's dispersion, relaxed 32 placings, and has a work of separation of 1.40 J/m² for this one", "YScO₃ ends, before relaxing and in one cell of its face, in O₂, O at 0.3 Å, Y₂Sc₂ at 1.0 Å, O at 1.7 Å", "CdS ends, before relaxing and in one cell of its face, in CdS, CdS at 2.1 Å"], "other_endings": [], "bonding": "shortest distance across 2.26 Å (Cd–O, the film's atom first); contacts within 1.17 times their covalent radii and 0.7 Å of both atoms' shortest: Cd–O 6.7 per nm² at 2.26–2.33 Å, S–Sc 4.4 per nm² at 2.78–2.79 Å, S–Y 8.9 per nm² at 3.21–3.23 Å", "structure": {"cell_A": [[5.715, 0.0, 0.0], [0.0, 7.888, 0.0], [0.0, 0.0, 56.0]], "symbols": "O O O Y Sc Sc Y O O O O O O Y Sc Sc Y O O O O O O Y Sc Sc Y O O O O O O Y Sc Sc Y O O O O O O Y Sc Sc Y O O O O O O Y Sc Sc Y O O O O O O Y Sc Sc Y O O O Cd S Cd S Cd S Cd S Cd S Cd S Cd S Cd S Cd S Cd S Cd S Cd S Cd S Cd S Cd S Cd S Cd S Cd S Cd S Cd S Cd S Cd S", "substrate_atoms": 70, "positions_from_the_learned_potential_A": [[2.09, 3.76, 7.47], [2.09, 0.18, 7.47], [0.33, 5.92, 7.74], [3.08, 1.97, 8.21], [0.22, 7.85, 8.26], [0.22, 3.98, 8.25], [2.61, 5.92, 8.24], [5.35, 1.97, 8.5], [4.06, 4.49, 9.32], [4.07, 7.34, 9.33], [1.08, 4.36, 10.01], [1.09, 7.46, 10.01], [2.53, 1.97, 10.28], [5.36, 5.91, 10.79], [2.9, 7.87, 10.96], [2.9, 3.96, 10.96], [0.38, 1.97, 11.07], [3.2, 5.92, 11.66], [4.61, 3.38, 12.0], [4.61, 0.57, 12.0], [1.76, 3.41, 12.63], [1.76, 0.53, 12.63], [0.33, 5.92, 12.95], [3.22, 1.97, 13.55], [0.0, 0.0, 13.66], [0.0, 3.94, 13.66], [2.49, 5.92, 13.76], [5.39, 1.97, 14.36], [3.96, 4.48, 14.68], [3.96, 7.36, 14.68], [1.1, 4.48, 15.34], [1.1, 7.36, 15.34], [2.53, 1.97, 15.66], [5.35, 5.92, 16.26], [2.86, 0.0, 16.37], [2.86, 3.94, 16.37], [0.36, 1.97, 16.47], [3.18, 5.92, 17.07], [4.61, 3.41, 17.39], [4.61, 0.53, 17.39], [1.76, 3.41, 18.05], [1.76, 0.53, 18.05], [0.33, 5.92, 18.37], [3.22, 1.97, 18.97], [0.0, 0.0, 19.07], [0.0, 3.94, 19.07], [2.49, 5.92, 19.18], [5.39, 1.97, 19.78], [3.96, 4.48, 20.1], [3.96, 7.36, 20.1], [1.16, 4.49, 20.72], [1.15, 7.35, 20.73], [2.54, 1.97, 21.1], [5.35, 5.92, 21.67], [2.87, 0.01, 21.81], [2.87, 3.92, 21.8], [0.38, 1.96, 21.86], [3.15, 5.91, 22.49], [4.77, 3.61, 22.56], [4.78, 0.3, 22.57], [1.73, 3.38, 23.54], [1.75, 0.57, 23.55], [0.3, 5.9, 23.92], [2.75, 2.0, 24.93], [5.5, 7.89, 24.39], [5.49, 3.92, 24.37], [2.49, 5.9, 24.56], [4.98, 1.96, 24.89], [3.81, 4.36, 25.38], [3.86, 7.37, 25.41], [5.6, 1.97, 47.83], [1.14, 3.94, 48.53], [2.31, 3.94, 46.32], [3.85, 1.97, 46.11], [5.21, 1.96, 43.99], [1.05, 3.93, 44.09], [2.3, 3.92, 41.9], [3.85, 1.95, 41.9], [5.16, 1.95, 39.75], [1.0, 3.92, 39.75], [2.3, 3.92, 37.6], [3.85, 1.95, 37.6], [5.16, 1.95, 35.44], [1.0, 3.92, 35.44], [2.3, 3.92, 33.29], [3.85, 1.95, 33.29], [5.13, 1.96, 31.14], [1.02, 3.9, 31.12], [2.32, 4.02, 28.99], [3.81, 1.98, 28.98], [5.41, 1.97, 27.13], [1.12, 4.04, 26.78], [5.6, 5.91, 47.83], [1.14, 7.89, 48.53], [2.31, 7.88, 46.32], [3.85, 5.91, 46.11], [5.21, 5.9, 43.99], [1.05, 7.87, 44.09], [2.3, 7.86, 41.9], [3.85, 5.89, 41.9], [5.16, 5.89, 39.75], [1.0, 7.86, 39.75], [2.3, 7.86, 37.6], [3.85, 5.89, 37.6], [5.16, 5.89, 35.44], [1.0, 7.86, 35.44], [2.3, 7.86, 33.29], [3.85, 5.89, 33.29], [5.24, 5.9, 31.23], [1.02, 0.02, 31.12], [2.32, 7.83, 28.99], [3.92, 5.92, 29.08], [4.87, 5.9, 26.8], [1.17, 7.85, 26.77]], "relaxed_positions_A": [[2.09, 3.76, 7.47], [2.09, 0.18, 7.47], [0.33, 5.92, 7.74], [3.08, 1.97, 8.21], [0.22, 7.85, 8.26], [0.22, 3.98, 8.25], [2.61, 5.92, 8.24], [5.35, 1.97, 8.5], [4.06, 4.49, 9.32], [4.07, 7.34, 9.33], [1.08, 4.36, 10.01], [1.09, 7.46, 10.01], [2.53, 1.97, 10.28], [5.36, 5.91, 10.79], [2.9, 7.87, 10.96], [2.9, 3.96, 10.96], [0.38, 1.97, 11.07], [3.2, 5.92, 11.66], [4.61, 3.38, 12.0], [4.61, 0.57, 12.0], [1.76, 3.41, 12.63], [1.76, 0.53, 12.63], [0.33, 5.92, 12.95], [3.22, 1.97, 13.55], [0.0, 0.0, 13.66], [0.0, 3.94, 13.66], [2.49, 5.92, 13.76], [5.39, 1.97, 14.36], [3.96, 4.48, 14.68], [3.96, 7.36, 14.68], [1.1, 4.48, 15.34], [1.1, 7.36, 15.34], [2.53, 1.97, 15.66], [5.35, 5.92, 16.26], [2.86, 0.0, 16.37], [2.86, 3.94, 16.37], [0.36, 1.97, 16.47], [3.18, 5.92, 17.07], [4.61, 3.41, 17.39], [4.61, 0.53, 17.39], [1.76, 3.41, 18.05], [1.76, 0.53, 18.05], [0.33, 5.92, 18.37], [3.22, 1.97, 18.97], [0.0, 0.0, 19.07], [0.0, 3.94, 19.07], [2.49, 5.92, 19.18], [5.39, 1.97, 19.78], [3.96, 4.48, 20.1], [3.96, 7.36, 20.1], [1.15, 4.48, 20.73], [1.15, 7.36, 20.74], [2.55, 1.97, 21.11], [5.34, 5.92, 21.66], [2.87, 0.01, 21.8], [2.87, 3.93, 21.79], [0.39, 1.96, 21.85], [3.15, 5.91, 22.5], [4.77, 3.61, 22.57], [4.78, 0.31, 22.57], [1.74, 3.39, 23.55], [1.76, 0.56, 23.57], [0.31, 5.91, 23.93], [2.77, 2.0, 24.92], [5.51, 7.89, 24.37], [5.5, 3.93, 24.36], [2.5, 5.91, 24.56], [5.0, 1.96, 24.91], [3.84, 4.38, 25.39], [3.88, 7.38, 25.41], [5.63, 1.99, 47.86], [1.17, 3.96, 48.56], [2.33, 3.96, 46.35], [3.88, 1.99, 46.14], [5.24, 1.98, 44.02], [1.08, 3.95, 44.12], [2.33, 3.94, 41.93], [3.88, 1.97, 41.93], [5.19, 1.97, 39.78], [1.02, 3.94, 39.78], [2.33, 3.94, 37.63], [3.88, 1.97, 37.63], [5.19, 1.97, 35.47], [1.02, 3.94, 35.47], [2.33, 3.94, 33.32], [3.88, 1.97, 33.32], [5.15, 1.97, 31.15], [1.04, 3.91, 31.16], [2.33, 4.02, 29.0], [3.82, 1.98, 29.01], [5.41, 1.96, 27.13], [1.13, 4.02, 26.8], [5.63, 5.94, 47.86], [1.17, 7.91, 48.56], [2.33, 7.91, 46.35], [3.88, 5.93, 46.14], [5.24, 5.92, 44.02], [1.08, 7.9, 44.12], [2.33, 7.88, 41.93], [3.88, 5.91, 41.93], [5.19, 5.91, 39.78], [1.02, 7.89, 39.78], [2.33, 7.88, 37.63], [3.88, 5.91, 37.63], [5.19, 5.91, 35.47], [1.02, 7.89, 35.47], [2.33, 7.88, 33.32], [3.88, 5.91, 33.32], [5.26, 5.91, 31.23], [1.04, 0.03, 31.16], [2.33, 7.82, 29.0], [3.94, 5.92, 29.11], [4.9, 5.9, 26.8], [1.17, 7.83, 26.79]], "largest_force_eV_per_A": 0.051}, "run_times": ["structure search with the learned potential PET-MAD and D3 (114 atoms): 161 s on 16 vCPUs (AMD EPYC).", "r²SCAN+rVV10 potentials and edges of a bulk crystal in our DFT code, 2 runs (2 to 20 atoms): 13 s each on 16 vCPUs (AMD EPYC, Intel Xeon).", "HSE06 band edges of a bulk crystal in our DFT code (20 atoms): 14 s on 60 vCPUs (AMD EPYC).", "HSE06 band edges of a bulk crystal in our DFT code (2 atoms): 7 s on 16 vCPUs (Intel Xeon).", "r²SCAN+rVV10 relaxation of a slab in our DFT code, 3 runs (44 to 114 atoms): 21 to 275 s each on 16 vCPUs (AMD EPYC).", "r²SCAN+rVV10 single point of a slab in our DFT code, 3 runs (44 to 114 atoms): 29 to 135 s each on 16 vCPUs (AMD EPYC, Intel Xeon)."]}